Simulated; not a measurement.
{"reaction": "SiH(N(CH3)2)3 + SiH3N(CH3)2 → Si(N(CH3)2)4 + SiH4", "what": "Exchange of ligands in the gas: H on Si changes places with N(CH3)2 on the Si of SiH3N(CH3)2.", "about": "One reaction of two uncharged molecules in the gas. The first is a precursor for atomic layer or chemical vapour deposition, a fragment of one or the product of its earlier exchanges, and the other a co-reactant, etchant, by-product or radical that it may meet. Such reactions run where doses overlap, and are only analogues of those on a surface. The reaction was listed by rule, so the same pair may react faster in another way, and its molecules may never have been made. Each is taken as a monomer, though some, such as BH3 and many of Al's, dimerise. Formulas show which atoms are joined, and no multiple bonds.", "method": {"program": "PySCF 2.15.1, in Gaussian basis sets with density fitting. Elements beyond Kr have scalar-relativistic core potentials, and lighter ones no relativity.", "search": "The learned potential OrbMol-v2 searched each molecule's shapes, conformers and spins. It sought the path from random guesses with the bonds half made, and by drawing the free molecules together, and followed each saddle down on both sides. Isomers of one complex are taken to interconvert freely.", "structures": "The lowest few forms of each molecule and the lowest path's saddles were relaxed in ωB97X-D3(BJ), in def2-TZVP with def2-SVP on C and H. So were that path's intermediates, and the reactants' complex and the deepest one where the potential binds them by over 34 kJ/mol, in one whole spin. That functional also gave the harmonic vibrations (by finite differences), the dipoles, the Mayer bond orders and the Hirshfeld charges, whose free atoms are spherical, spin-restricted Hartree–Fock ones.", "energies": "Single points on those structures in def2-TZVPD, with no counterpoise correction. ωB97M-V is the main method, and each molecule has the spin that is lowest in it. Open shells are unrestricted, and so is a singlet saddle, pair's complex or molecule with a partly filled d shell, where ωB97X-D3(BJ) finds that lower. Those states were tested for stability only in that functional, from which the others start. The d⁰ molecules of Cr, Ru and Os were tested too, unless a doubt says otherwise, but are taken as open shells only where all four functionals prefer that by 8 kJ/mol or more, since exact exchange favours it. Other singlet molecules are restricted and untested. r²SCAN has no exact exchange, and usually puts barriers too low. Spin–orbit coupling is left out, but for the levels of free O, OH and halogen atoms, which are from separate first-order PBE0 runs in our DFT code.", "thermal_terms": "Ideal gases at 1 bar, of rigid rotors with unscaled harmonic vibrations, each in one conformer. The entropy of modes under about 100 cm⁻¹ is damped by Grimme's formula. All the methods share these terms."}, "known_errors": ["Against measurements on small molecules, ωB97M-V missed three of our five marks. Its reaction enthalpies are off by 7 kJ/mol on average (8%) in 27 cases with no transition metal, which passed, and by 20 (24%) in 14 with one, which missed. Its 16 rates of abstraction are off threefold on average, which passed. Its 12 other rates are off twentyfold, and their changes between like cases by 106%, which missed. The worst are its only two of transition metals: Ti(NMe2)4 with NH3 is ten million times too slow, for no known reason, and Fe(CO)4 with H2, which changes spin, 20,000 times too fast. Its 20 activation energies are off by 7 kJ/mol (42%), which missed. In that order CCSD(T), which lacks that Ti case, is off by 6%, 16%, elevenfold, eightfold and 21%. Four more cases have no calculated rate. Nearly all the rates are of silanes and germanes, and none is of Mo, W, Ru, Rh or Ir, nor of an exchange between centres, a silylation, an addition to an oxo or a transfer of O.", "In 47 random cases with a rate, most of them small, a separate search from other random starts gave one over ten times higher in 1 (2%), by 300,000 times, and over ten times lower in 2.", "DFT refines only the potential's lowest saddle for a stage, unless that fails. "], "molecules": {"SiH(N(CH3)2)3": {"spin": "singlet", "reacting_bonds": ["Si–H 1.49 Å, order 0.97"], "charges_e": ["Si +0.41"], "dipole_D": 1.03, "symmetry_number": 3}, "SiH3N(CH3)2": {"spin": "singlet", "reacting_bonds": ["Si–N 1.72 Å, order 1.11"], "charges_e": ["Si +0.34"], "dipole_D": 1.06, "symmetry_number": 1}, "Si(N(CH3)2)4": {"spin": "singlet", "reacting_bonds": ["Si–N 1.72 Å, order 1.14"], "charges_e": ["Si +0.46"], "dipole_D": 0.0, "symmetry_number": 2}, "SiH4": {"spin": "singlet", "reacting_bonds": ["Si–H 1.48 Å, order 0.96"], "charges_e": ["Si +0.29"], "dipole_D": 0.0, "symmetry_number": 12}}, "reaction_enthalpy_at_298_K_kJ_mol": {"ωB97M-V": -31.8, "PW6B95-D3(BJ)": -31.1, "PBE0-D3(BJ)": -28.2, "r²SCAN-D4": -29.4, "range": "3.6 kJ/mol, 12% of their mean size", "signs": "agree"}, "of_which_zero_point_kJ_mol": -1.9, "reaction_entropy_at_298_K_J_mol_K": -55.6, "ωB97M-V_reaction_free_energy_at_1_bar_kJ_mol": {"100 °C": -11.0, "200 °C": -5.5, "300 °C": -0.1, "400 °C": 5.4}, "paths": [{"whole_spin": "singlet", "tries": 224, "path": "The lowest found, which DFT didn't confirm whole, so it has no rate. A lower one may exist.", "stages": [{"no_saddle_in_DFT": "The potential has one between the reactants' complex and the products' complex. DFT converged no saddle from it.", "electronic_energy_of_the_potentials_saddle_over_the_free_reactants_kJ_mol": {"ωB97M-V": 85.9, "PW6B95-D3(BJ)": 74.7, "PBE0-D3(BJ)": 82.3, "r²SCAN-D4": 86.3, "range": "11.6 kJ/mol, 14% of their mean size", "signs": "agree"}}]}], "doubts": ["Some of these results are doubtful; see the notes after them."], "notes_on_the_results": {"doubts": ["On the potential the singlet saddle's descent towards the reactants stops in a strained form, about 96 kJ/mol over them. The way between the two wasn't sought, so the barrier may be higher."]}, "run_times": ["search over shapes, conformers and spins, with the learned potential OrbMol-v2, 2 runs (29 to 37 atoms): 83 to 179 s each on 16 vCPUs (AMD EPYC).", "ωB97X-D3(BJ) relaxations and vibrations, and single points in four functionals, in PySCF, 2 runs (29 to 37 atoms): 1,733 to 5,505 s each on 16 vCPUs (AMD EPYC).", "search over shapes, conformers and spins, with the learned potential OrbMol-v2, 2 runs (5 to 13 atoms): 13 to 20 s each on 4 vCPUs (AMD EPYC, Intel Xeon).", "ωB97X-D3(BJ) relaxations and vibrations, and single points in four functionals, in PySCF, 2 runs (5 to 13 atoms): 24 to 245 s each on 4 vCPUs (AMD EPYC).", "search for a reaction's path, with the learned potential OrbMol-v2, 2 runs (42 atoms): 3,853 to 5,914 s each on 16 vCPUs (AMD EPYC).", "a saddle search in PySCF, with no result as it passed its time limit: 60,004 s on 32 vCPUs (Intel Xeon).", "ωB97X-D3(BJ) saddle search and vibrations, and single points in four functionals, in PySCF (42 atoms): 26,980 s on 60 vCPUs (AMD EPYC)."]}